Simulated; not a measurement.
{"series": "Adsorption of the compounds M(NMe2)4 on bare amorphous InGaZnO₄", "what_changes": "the central atom M", "about": "These values are gathered from the members' own records, and the series may have further members that aren't given here. A pair of members is compared in the methods that have both. The methods disagree on it if two put it in opposite orders, each by more than any stated margin, and it's otherwise too close to tell if one is within that margin. Signs are counted likewise. A percentage is null where the mean size is within the margin. Agreement between methods doesn't show that they're right.", "quantities": [{"quantity": "adsorption energy, in eV", "methods_and_checks": ["Plane-wave PAW DFT, with one adsorbate in a periodic slab's cell. A learned potential proposed the poses, r²SCAN+rVV10 relaxed the best, and the other functionals took its lowest structure, which they relaxed again on metals and left as it was elsewhere, so another form may be lower in them. Each value is for the lowest structure found in which the adsorbate stays whole, counted from the clean slab and the free adsorbate, and is negative for binding. A member that reacted in every start, or in effect in its lowest structure, is missing. Reactions weren't searched for and no barrier was calculated, so a member with no remark on a lower product may be only metastable too. Members can also differ in their cell, as each one's coverage shows, and unlike surfaces in their slab's thickness and in how fully they're ended."], "members": [{"member": "Ti(NMe2)4", "note": "0.9 per nm²; Ti bonded to the surface's O at 2.00 Å; the search also met a lower product of a reaction, at -3.96 eV in r²SCAN+rVV10; its class is unchecked against measurements", "r²SCAN+rVV10": -3.5, "rev-vdW-DF2": -2.86, "RPBE-D3": -2.98, "HSE06-D3": -3.37, "ωB97M-V": -3.51}, {"member": "Zr(NMe2)4", "note": "0.9 per nm²; Zr bonded to the surface's O at 2.04 Å, with 1 Zr–N bond much stretched; its class is unchecked against measurements; its own record has a doubt", "r²SCAN+rVV10": -4.43, "rev-vdW-DF2": -3.59, "RPBE-D3": -3.42, "HSE06-D3": -4.26, "ωB97M-V": -4.64}, {"member": "Sn(NMe2)4", "note": "0.9 per nm²; Sn bonded to the surface's O at 2.08 Å; its class is unchecked against measurements", "r²SCAN+rVV10": -4.03, "rev-vdW-DF2": -3.27, "RPBE-D3": -3.09, "HSE06-D3": -3.7, "ωB97M-V": -3.93}, {"member": "Hf(NMe2)4", "note": "0.9 per nm²; Hf bonded to the surface's O at 2.03 Å, with 1 Hf–N bond much stretched; its class is unchecked against measurements; its own record has a doubt", "r²SCAN+rVV10": -4.4, "rev-vdW-DF2": -3.55, "RPBE-D3": -3.37, "HSE06-D3": -4.24, "ωB97M-V": -4.64}], "agreement": {"margin": 0.05, "all methods": {"on_each_member's_sign": {"agree": 4, "disagree": 0}, "on_each_pair's_order": {"agree": 5, "disagree": 0, "too_close_to_tell": 1}}, "rev-vdW-DF2 against r²SCAN+rVV10": {"on_each_member's_sign": {"agree": 4, "disagree": 0}, "on_each_pair's_order": {"agree": 5, "disagree": 0, "too_close_to_tell": 1}, "mean_difference": 0.773, "mean_absolute_difference_as_percent_of_the_mean_size": 18.9, "mean_absolute_difference_in_changes_between_members_as_percent_of_their_mean_size": 22.5}, "RPBE-D3 against r²SCAN+rVV10": {"on_each_member's_sign": {"agree": 4, "disagree": 0}, "on_each_pair's_order": {"agree": 5, "disagree": 0, "too_close_to_tell": 1}, "mean_difference": 0.875, "mean_absolute_difference_as_percent_of_the_mean_size": 21.4, "mean_absolute_difference_in_changes_between_members_as_percent_of_their_mean_size": 50.6}, "HSE06-D3 against r²SCAN+rVV10": {"on_each_member's_sign": {"agree": 4, "disagree": 0}, "on_each_pair's_order": {"agree": 5, "disagree": 0, "too_close_to_tell": 1}, "mean_difference": 0.198, "mean_absolute_difference_as_percent_of_the_mean_size": 4.8, "mean_absolute_difference_in_changes_between_members_as_percent_of_their_mean_size": 19.3}, "ωB97M-V against r²SCAN+rVV10": {"on_each_member's_sign": {"agree": 4, "disagree": 0}, "on_each_pair's_order": {"agree": 5, "disagree": 0, "too_close_to_tell": 1}, "mean_difference": -0.09, "mean_absolute_difference_as_percent_of_the_mean_size": 3.4, "mean_absolute_difference_in_changes_between_members_as_percent_of_their_mean_size": 38.6}}}]}